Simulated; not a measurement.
{"formula": "Zr5AlSb2", "space_group": "I4/mcm", "property": "plasma frequency and Fermi velocity", "method": {"name": "r²SCAN", "program": "The DFT code and BoltzTraP2 26.3.1", "known_error": "In our tests on 28 metals, its plasma frequencies missed the measured ones by 13% in the median and were mostly too high, most of all in the magnets Fe and FeSn, at 1.7 and 2.6 times the measured."}, "notes": ["BoltzTraP2 interpolated the bands from 1170 irreducible k-points. The sums over the Fermi surface are at 300 K, without spin–orbit coupling. The plasma frequency is Drude's, unscreened. All electrons are taken to have one mean free path λ, which isn't calculated. Correlations that make electrons heavier are left out."], "values": {"plasma_frequency_eV": 2.72, "rms_fermi_velocity_1e5_m_per_s": 3.46, "resistivity_times_mean_free_path_1e-16_ohm_m2": 24.9, "lowest_plasma_frequency_eV": 1.86, "highest_plasma_frequency_eV": 3.92, "resistivity_times_mean_free_path_along_best_axis_1e-16_ohm_m2": 13.3, "resistivity_times_mean_free_path_along_worst_axis_1e-16_ohm_m2": 44.4}, "structure": {"cell": {"a": 11.155, "c": 5.549}, "sites": [["Zr", "4b", 0, 0.5, 0.25], ["Zr", "16k", 0.0767, 0.2144, 0], ["Al", "4a", 0, 0, 0.25], ["Sb", "8h", 0.1631, 0.6631, 0]], "relaxed_in": "r²SCAN", "starting_structure": "a guess, made by putting other elements into a known structure and scaling its cell"}, "ground_state": {"method": "r²SCAN", "program": "dft", "energy_above_hull_meV_per_atom": 0, "magnetic_order": "none"}, "notes_on_the_results": {"notes": ["The plasma frequency is 1.86 eV in the ab plane and 3.92 along c, with a root mean square of 2.72. On their own k-mesh, these sums have 0.51 states per eV and atom at the Fermi level.", "The resistivity times λ is 44.4 × 10⁻¹⁶ Ω m² in the ab plane and 13.3 along c, with a harmonic mean of 24.9."]}, "run_times": {"this_property": ["r²SCAN single point with band energies, 9 runs (16 atoms, 160 k-points): from 16 s (bands at 78 k-points) to 80 s (bands at 1,170 k-points) on 16 vCPUs, summing to 5.5 min.", "BoltzTraP2, band interpolation and Boltzmann transport, 5 runs (16 atoms, 10 bands): from 3 s (42 irreducible k-points) to 14 s (1,170 irreducible k-points) on 4 vCPUs (AMD EPYC), summing to 29 s.", "Together these used 90 vCPU-minutes."]}}